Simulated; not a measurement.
{"formula": "Ba2In(OH)7", "space_group": "C2/c", "property": "band gap", "method": {"name": "HSE06, without phonons or spin–orbit coupling, but for the values that name the coupling", "program": "dft", "known_error": "In our tests on crystals other than halides to which it gave 4 to 6 eV, HSE06 missed 14 measured band gaps by 0.4 eV on average, nearly always too narrow, and 28 edges of absorption by as much, either way."}, "notes": ["Coordinates of k are in the reciprocal axes of the conventional cell."], "values": {"band_gap_eV": 5.43, "gap_type": "indirect, but nearly direct", "valence_top_at": "zone-boundary point k = (1, 0, 0)", "conduction_bottom_at": "Γ", "least_direct_gap_eV": 5.45, "least_direct_gap_at": "Γ", "band_gap_with_spin_orbit_eV": 5.43}, "structure": {"cell": {"a": 11.824, "b": 6.407, "c": 10.553, "beta": 98.83}, "sites": [["Ba", "8f", 0.1216, 0.1927, 0.6341], ["In", "4c", 0.25, 0.25, 0], ["O", "4e", 0, 0.5, 0.25], ["O", "8f", 0.1021, 0.0634, 0.9013], ["O", "8f", 0.1697, 0.4572, 0.4578], ["O", "8f", 0.189, 0.2147, 0.1851], ["H", "4e", 0, 0.3498, 0.25], ["H", "8f", 0.1079, 0.4802, 0.3855], ["H", "8f", 0.1336, 0.0569, 0.3634], ["H", "8f", 0.1354, 0.3257, 0.1943]], "relaxed_in": "r²SCAN", "starting_structure": "a guess, made by putting other elements into another crystal's structure, and relaxing or resizing it with learned potentials"}, "ground_state": {"method": "r²SCAN", "program": "dft", "energy_above_hull_meV_per_atom": 0, "band_gap_eV": 4.37, "magnetic_order": "none"}, "notes_on_the_results": {"notes": ["Spin–orbit coupling doesn't change the gap in r²SCAN on this structure, and so is taken not to change HSE06's."]}, "run_times": {"this_property": ["HSE06 single point with band energies (34 atoms, 18 k-points, bands at 4 k-points): 34 s on 16 vCPUs (Intel Xeon).", "r²SCAN+SOC single point with band energies (34 atoms, 24 k-points, with a search for the band edges over many further k-points): 30 s on 16 vCPUs (Intel Xeon).", "Together these used 17 vCPU-minutes.", "Of these, the runs added for a study of the band edges with spin–orbit coupling (methods run: r²SCAN+SOC) used 8.0 vCPU-minutes.", "A calculation may also rest on runs that weren't added for it."]}}